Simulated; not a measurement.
{"property": "local vibrational modes of a defect", "host": "β-Ga₂O₃", "formula": "Ga2O3", "defect": "S on a site of O", "symbol": "S_O", "charge": "+2", "space_group_of_the_host": "C2/m", "series": ["Local modes of an atom on a site of O in β-Ga₂O₃", "Local modes of S_O in β-Ga₂O₃, by charge", "Local modes of S_O(+2) across hosts"], "method": "Every value is calculated by DFT, and not measured, in the plane-wave PAW program VASP 6.6.1, and is in the meta-GGA r²SCAN unless it's under another method's name. The cell has 80 sites, on the lattice of r²SCAN in our DFT code, with one mean-value k-point, a cutoff of 500 eV and the PAW files Ga_d_GW, O_GW_new and S_GW. Its charge has a uniform background, and its forces no correction for that. Each run began with a rough one in PBEsol, from neutral atoms, whose mismatch in charge can set off a BRMIX warning there. The form and spin that it starts from were the lowest at this charge in HSE06, in a search of many sites, shapes and spins in our DFT code, on an earlier build, in which this charge is stable for some Fermi levels. That leaves out states whose carrier spreads into the host's bands. Such a search misses a lower form in about 4% of cases. r²SCAN relaxed that start, and moved the light atom (S#1) by ±0.02 Å along three axes. The other force constants began as the perfect supercell's in r²SCAN, with guessed springs for new bonds. Those that a local mode needs were then calculated, by further moves along it, until at least 95% of it lay along calculated moves. That analysis is by our own code. To compare methods, the screened hybrid HSE06 and the GGAs PBEsol and RPBE were each set to relax the defect in that cell, and to move one light atom there along its stiffest axis. All keep that one lattice. Each method's own would change its values. There is no dispersion term, spin–orbit coupling, temperature or zero-point expansion of the lattice.", "lab_check": "For modes of heavier atoms, r²SCAN passed a check against 45 measured lines in semiconductors, with none in an oxide. It found no mode for one. Its harmonic values of the rest were 2.0% off on average and 9% at worst, and its changes between defects in one host were 8% off, with the right sign in 269 of the 270 that were over 3%. HSE06 was about 2% off, and PBEsol and RPBE 3 to 4% too low. Over both H and heavier atoms, 45 isotope shifts were 4.6% off. Most of the measured lines were read in abstracts, reviews and tables, and no mode in a gap of the host's bands was among them.", "known_error": "In 95 defects in oxides, nitrides and other crystals with wide gaps, a cell of about twice this size changed local modes by 0.5% on average and 2.6% at most, but for one that relaxed otherwise. A 2×2×2 k-mesh changed those of about 120 defects by 0.2% on average and 3% at most. Harder PAW files at 950 eV changed 115 defects' modes by 0.5% on average and 7% at most. Moving every atom changed three defects' by at most 0.2%. A mode near a band's edge can count as local in one cell and not in another, and one can be missed if it's weakly localised, above all in a gap, or if it lies mostly on a displaced neighbour. Under 1,000 cm⁻¹ HSE06's values, which come from its forces, are now and then rough. ", "definitions": "A local mode here lies outside the perfect crystal's phonon bands (over 1% above their top, or in a gap and 2.5% clear of them), and has at least 30% of its kinetic energy on the light atoms and their neighbours. The defect's other atoms may have modes of their own, which are given apart, and only where they were calculated and lie over 2% above the bands. The point group is that of the atoms within about 3 Å of the defect, to 0.05 Å. Modes that it makes degenerate are given as one, at their mean, since the cell's shape and its k-points can split them, and can lower the point group too. Wavenumbers are harmonic unless they're called anharmonic, and are for each element's commonest isotope. Whether a mode shows in infrared absorption or Raman scattering isn't calculated. A light atom's force constants and own wavenumbers are with every other atom held, along its three principal axes, and aren't lines of a spectrum. Its quartiles are those of the wavenumbers among which its kinetic energy along that axis is shared once all atoms move. Inside the host's bands these are rough, since they rest mostly on the perfect crystal's force constants, and are no sharp lines. A small v is a vacancy.", "structure_in_r²SCAN": {"shape": "One S lies 0.69 Å from a 3-fold site of O, with 1 O at 1.69 Å and 3 Ga at 2.25 to 2.69 Å. Of the host's other atoms, these have drawn apart: O–Ga from 1.94 to 2.87 Å.", "point_group": "C1", "atoms_Å": {"S#1": "0.000 0.000 0.000", "O#2": "-1.390 0.812 0.522", "Ga#3": "1.190 -0.202 1.895", "Ga#4": "0.949 1.446 -1.596", "Ga#5": "0.927 -1.904 -1.666"}, "largest_force_left_eV/Å": 0.01}, "electrons_in_r²SCAN": {"net_spin_μB": 0, "least_gap_within_one_spin_at_the_k_point_eV": 2.83, "energies_of_other_net_spins_above_it_unrelaxed_eV": {"2 μB": 2.4}}, "top_of_the_host's_phonon_bands_in_r²SCAN": "809 cm⁻¹, from the force constants of a perfect cell of 170 sites. Those lack the long-range field of the longest longitudinal optical waves, which may lie higher, or in a gap. Without that field a gap among the optical bands can also close, and a mode in it then isn't listed.", "local_modes": "In r²SCAN none was found about S#1, whose motion is shared among the host's own modes, or only weakly localised.", "light_atoms_in_r²SCAN": [{"atom": "S#1", "neighbours_Å": {"O#2": 1.693, "Ga#3": 2.247, "Ga#4": 2.354, "Ga#5": 2.694}, "principal_axes": [{"axis": "-0.91 0.40 0.09", "force_constant_eV/Å²": 24.3, "own_wavenumber_cm⁻¹": 454, "quartiles_cm⁻¹": [210, 280, 690]}, {"axis": "0.04 -0.12 0.99", "force_constant_eV/Å²": 20.1, "own_wavenumber_cm⁻¹": 413, "quartiles_cm⁻¹": [370, 420, 470]}, {"axis": "0.41 0.91 0.09", "force_constant_eV/Å²": 10.4, "own_wavenumber_cm⁻¹": 297, "quartiles_cm⁻¹": [230, 290, 330]}]}], "own_wavenumber_of_S#1_along_its_stiffest_axis": {"by_method_cm⁻¹": {"r²SCAN": 454, "HSE06": 480, "PBEsol": 444, "RPBE": 439}, "methods'_range_as_%_of_their_mean": 9.1}, "bonds_by_method_Å": {"S#1–O#2": {"r²SCAN": 1.693, "HSE06": 1.673, "PBEsol": 1.695, "RPBE": 1.708}}, "host_crystal": {"primitive_cell_Å": ["0.0000 3.0398 0.0000", "-1.3888 0.0000 5.6410", "6.1283 -1.5199 0.0022"], "supercell_matrices": {"80 sites": [[-1, 1, -1], [2, 0, -1], [-3, -1, -1]]}}, "run_times": ["r²SCAN relaxation, force constants and local modes, in VASP, in the small cell (80 atoms): 1,806 s on 16 vCPUs (AMD EPYC).", "HSE06 relaxation and displacements, in VASP, in the small cell (80 atoms): 2,596 s on 32 vCPUs (Intel Xeon).", "PBEsol relaxation and displacements, in VASP, in the small cell (80 atoms): 580 s on 16 vCPUs (Intel Xeon).", "RPBE relaxation and displacements, in VASP, in the small cell (80 atoms): 560 s on 16 vCPUs (AMD EPYC).", "r²SCAN single point at another spin, in VASP, in the small cell (80 atoms): 228 s on 16 vCPUs (AMD EPYC)."]}